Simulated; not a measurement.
{"material": "Fm-3m PtIn₂(110) on Cc Cu₂SiS₃(010)", "family": "metals on semiconductors and insulators", "design": {"substrate": "Cu2SiS3", "film": "PtIn2", "fit": 1}, "method": "One abrupt interface between two stoichiometric slabs in vacuum, at 0 K, with the film strained to the substrate. Indices are on the axes of each space group's standard setting. Each crystal was relaxed beforehand in r²SCAN+rVV10 in VASP. The learned potential PET-MAD ranked its faces and endings, and with D3 chose the arrangement, and but for magnetic metals and some other magnets set the film's thinning and inner displacements and each slab's far face, which DFT holds as they are. r²SCAN+rVV10 in our DFT code (PAW, 480 eV, dipole correction) relaxed up to 6 Å on each side of the interface, and the same atoms of each slab alone, for up to three pairs of endings. The values are those of the pair with the highest work of separation less the cost of its two cuts, which is the potential's less what the bare slabs gain in DFT. Band edges are those of the unstrained bulk crystals in HSE06, plus any spin–orbit shift from r²SCAN in VASP, lined up by the atoms' potentials in each slab's middle, and followed to the interface along any field there.", "check_against_measurements": {"summary": "The barriers were compared with published measurements on 249 pairs, whatever face was measured and with a pair's two barriers related by its measured gap, and were 0.45 eV off for electrons and 0.53 for holes (root mean square), with the largest misses on wide gaps. Their differences between two substrates under one metal beat predicting none, though for electrons only narrowly without the gaps of over 5 eV, but those between two metals on one substrate didn't: they were 0.44 eV off against 0.38, though 70% of those measured at 0.2 eV or more had the right sign. The works were compared with those of 62 pairs, mostly from liquid drops on ceramics or glass and then raised by 28% (the median by which the solid metals' calculated surface energies exceed their liquids' measured surface tensions), and were 0.76 J/m² too high on average, most of all on nitrides, SiC and diamond, and their differences were worse than predicting none (1.04 against 0.54 J/m²). The dipole is unchecked. Where two metals' barriers were calculated to differ by 0.65 eV or more, the measured difference was typically a third of that, so a ranking of metals is the calculation's, and may not hold in real contacts. The 25 electron barriers that were calculated at 0.6 eV or less, with 1.5 eV or more for holes, were 0.5 eV too low on average. About a fifth of the library was added after this comparison: most of its magnets, ordered alloys and semimetals, every crystal of over 24 atoms, and those with Pr, Nd or a noble gas. Eleven electron barriers with those metals, seven of them Cr's, were then 0.77 eV off, or 0.43 without Cr on BN, which was 2.2 eV too low. Three more were stopped unfinished.", "properties": {"electron barrier": {"bar": "missed, with an error in a change of substrate of 0.63 eV, against a bar of 0.40 and 1.31 for predicting no change", "least_change_taken_as_resolved": "0.65 eV"}, "hole barrier": {"bar": "missed, with an error in a change of substrate of 0.80 eV, against a bar of 0.40 and 1.71 for predicting no change", "least_change_taken_as_resolved": "0.8 eV"}}, "failed": {"a barrier's change between two metals on one substrate": "an error of 0.44 eV, against a bar of 0.40 and 0.38 for predicting no change", "work of separation": "an error in a change of 1.04 J/m², against a bar of 0.45 and 0.54 for predicting no change"}}, "known_limit": "Against measurements of liquid metals on crystals with a gap, this method's works of separation did worse than predicting no change. They are those of ideal, clean faces, and can be many times the measured ones, above all on diamond, SiC and nitrides. Our DFT code often warns that a k-mesh, which is shifted off Γ, lacks the crystal's symmetry. For 107 bulk crystals with that warning, the HSE06 gaps were within 0.1 eV of VASP's. Its effect on the slabs is untested.", "warnings": ["Nothing tests how far the two crystals would react in time, or whether this interface could be grown. Other faces, endings or oxygen contents can give very different values."], "substrate": {"formula": "Cu2SiS3", "space_group": "Cc", "lattice_lengths_A": [6.284, 11.067, 6.266], "face": "(010)", "cells_in_the_ending": 1, "outer_planes_before_relaxing": "CuSiS₂, Cu₂S₂ at 1.9 Å", "on_the_relaxed_bare_face": "each element's outermost atom lies at a depth of 0.0 Å for S, 0.9 Å for Cu and 0.9 Å for Si", "hse06_gap_eV": 2.51, "r2scan_rvv10_gap_without_spin_orbit_coupling_eV": 1.66, "spin_orbit_coupling_included": true, "bare_ionisation_energy_eV": 6.07, "bare_electron_affinity_eV": 3.56}, "film": {"formula": "PtIn2", "space_group": "Fm-3m", "lattice_lengths_A": [6.387, 6.387, 6.387], "face": "(110)", "cells_in_the_ending": 1, "outer_planes_before_relaxing": "PtIn₂, PtIn₂ at 2.3 Å", "on_the_relaxed_bare_face": "each element's outermost atom lies at a depth of 0.0 Å for In and 0.2 Å for Pt", "note": "The lattice lengths are the unstrained crystal's, and the bare levels the strained film's.", "bare_work_function_eV": 4.5}, "fit": "4 cells of PtIn₂(110) on 3 of Cu₂SiS₃(010), with [001] along [100], in 112.1 Å² and 216 atoms; the film is strained by −0.4% and −2.5% in the plane and +1.8% along its normal", "values": {"electron_barrier_eV": 1.44, "hole_barrier_eV": 1.07, "work_of_separation_J_per_m2": 0.94, "shortest_distance_across_A": 2.38, "interface_dipole_eV": -0.5}, "standard_errors": {}, "definitions": {"electron_barrier_eV": "The substrate's conduction edge less the Fermi level.", "hole_barrier_eV": "The Fermi level less the substrate's valence edge.", "work_of_separation_J_per_m2": "The energy to part the interface into two relaxed slabs, with the film still strained.", "shortest_distance_across_A": "The shortest distance between an atom of the substrate and one of the film.", "interface_dipole_eV": "How far joining raises the film's levels against the substrate's, from where a common vacuum level puts them."}, "search": ["the learned potential PET-MAD, with D3's dispersion, relaxed 32 placings, and has a work of separation of 1.03 J/m² for this one", "Cu₂SiS₃ ends, before relaxing and in one cell of its face, in CuSiS₂, Cu₂S₂ at 1.9 Å", "PtIn₂ ends, before relaxing and in one cell of its face, in PtIn₂, PtIn₂ at 2.3 Å"], "other_endings": [], "bonding": "shortest distance across 2.38 Å (Pt–Si, the film's atom first); contacts within 1.17 times their covalent radii and 0.7 Å of both atoms' shortest: Pt–Si 1.8 per nm² at 2.38–2.46 Å, Pt–S 1.8 per nm² at 2.44–2.48 Å, In–S 3.6 per nm² at 2.60–2.79 Å, In–Cu 1.8 per nm² at 2.66–2.69 Å, In–Si 2.7 per nm² at 2.72–2.80 Å, Pt–Cu 1.8 per nm² at 2.88–2.92 Å", "structure": {"cell_A": [[-1.976, 5.966, 0.0], [-16.823, -5.966, 0.0], [0.0, 0.0, 48.0]], "symbols": "S S Si Cu S Cu Cu S Cu Si S S S S Si Cu S Cu Cu S Cu Si S S S S Si Cu S Cu Cu S Cu Si S S S S Si Cu S Cu Cu S Cu Si S S S S Si Cu S Cu Cu S Cu Si S S S S Si Cu S Cu Cu S Cu Si S S S S Si Cu S Cu Cu S Cu Si S S S S Si Cu S Cu Cu S Cu Si S S S S Si Cu S Cu Cu S Cu Si S S S S Si Cu S Cu Cu S Cu Si S S S S Si Cu S Cu Cu S Cu Si S S S S Si Cu S Cu Cu S Cu Si S S Pt In In Pt In In Pt In In Pt In In Pt In In Pt In In Pt In In Pt In In Pt In In Pt In In Pt In In Pt In In Pt In In Pt In In Pt In In Pt In In Pt In In Pt In In Pt In In Pt In In Pt In In Pt In In Pt In In Pt In In", "substrate_atoms": 144, "positions_from_the_learned_potential_A": [[-10.43, -3.64, 6.81], [-8.46, -0.77, 6.94], [-8.8, -2.68, 7.66], [-12.93, 0.33, 7.69], [-9.34, 2.32, 8.83], [-7.05, 2.97, 8.79], [-9.34, -0.01, 8.92], [-11.53, -0.7, 9.09], [-8.39, -2.97, 10.73], [-12.44, 0.13, 10.78], [-10.55, -3.74, 10.82], [-8.26, -0.66, 10.89], [-11.4, -0.67, 12.58], [-9.4, 2.23, 12.67], [-9.31, 0.14, 12.68], [-11.54, -2.98, 12.71], [-8.43, -0.69, 14.38], [-6.28, 0.01, 14.45], [-8.42, -2.97, 14.56], [-10.57, -3.67, 14.63], [-9.4, 0.01, 16.3], [-11.46, -2.84, 16.34], [-11.55, -0.75, 16.34], [-9.26, 2.32, 16.43], [-10.41, -3.65, 18.11], [-8.41, -0.75, 18.2], [-8.33, -2.84, 18.21], [-12.53, 0.01, 18.24], [-9.41, 2.29, 19.92], [-7.27, 3.0, 19.98], [-9.41, 0.01, 20.1], [-11.56, -0.69, 20.16], [-8.41, -2.98, 21.84], [-12.45, 0.14, 21.87], [-10.56, -3.73, 21.87], [-8.27, -0.67, 21.97], [-11.41, -0.67, 23.65], [-9.41, 2.21, 23.72], [-9.31, 0.12, 23.77], [-11.53, -3.02, 23.8], [-8.43, -0.71, 25.5], [-6.27, 0.02, 25.53], [-10.25, 2.96, 25.68], [-10.48, -3.53, 25.73], [-9.64, -0.01, 27.32], [-11.35, -2.71, 27.48], [-11.81, -0.6, 27.3], [-9.07, 2.23, 27.49], [-6.14, 2.33, 6.81], [-2.2, -0.77, 6.94], [-4.51, 3.28, 7.66], [-6.66, 0.33, 7.69], [-3.07, 2.32, 8.83], [-17.61, -3.0, 8.79], [-3.07, -0.01, 8.92], [-5.26, -0.7, 9.09], [-4.1, 2.99, 10.73], [-6.17, 0.13, 10.78], [-6.26, 2.23, 10.82], [-2.0, -0.66, 10.89], [-5.13, -0.67, 12.58], [-3.14, 2.23, 12.67], [-3.05, 0.14, 12.68], [-7.25, 2.99, 12.71], [-2.16, -0.69, 14.38], [-0.01, 0.01, 14.45], [-4.13, 3.0, 14.56], [-6.28, 2.29, 14.63], [-3.13, 0.01, 16.3], [-7.17, 3.12, 16.34], [-5.28, -0.75, 16.34], [-2.99, 2.32, 16.43], [-6.12, 2.32, 18.11], [-2.15, -0.75, 18.2], [-4.04, 3.12, 18.21], [-6.27, 0.01, 18.24], [-3.15, 2.29, 19.92], [-1.0, 3.0, 19.98], [-3.15, 0.01, 20.1], [-5.29, -0.69, 20.16], [-4.12, 2.99, 21.84], [-6.18, 0.14, 21.87], [-6.27, 2.23, 21.87], [-2.0, -0.67, 21.97], [-5.13, -0.65, 23.65], [-3.06, 2.25, 23.66], [-3.04, 0.17, 23.74], [-7.3, 3.04, 23.71], [-2.14, -0.61, 25.48], [-16.75, -5.9, 25.58], [-4.24, 3.12, 25.34], [-6.28, 2.28, 25.55], [-3.28, 0.31, 27.24], [-6.99, 2.96, 27.42], [-5.29, -0.82, 27.4], [-3.35, 2.55, 27.36], [-16.7, -3.64, 6.81], [-14.73, -0.77, 6.94], [-15.07, -2.68, 7.66], [-0.4, 0.33, 7.69], [-13.63, -3.64, 8.83], [-11.34, -3.0, 8.79], [-15.6, -0.01, 8.92], [-17.8, -0.7, 9.09], [-14.66, -2.97, 10.73], [-16.73, -5.84, 10.78], [-16.82, -3.74, 10.82], [-14.53, -0.66, 10.89], [-17.67, -0.67, 12.58], [-13.69, -3.73, 12.67], [-15.58, 0.14, 12.68], [-17.81, -2.98, 12.71], [-14.69, -0.69, 14.38], [-12.55, 0.01, 14.45], [-14.69, -2.97, 14.56], [-16.84, -3.67, 14.63], [-15.66, 0.01, 16.3], [-17.73, -2.84, 16.34], [-17.81, -0.75, 16.34], [-13.55, -3.65, 16.43], [-16.68, -3.65, 18.11], [-14.68, -0.75, 18.2], [-14.59, -2.84, 18.21], [-16.82, -5.96, 18.24], [-13.7, -3.67, 19.92], [-11.56, -2.97, 19.98], [-15.68, 0.01, 20.1], [-17.83, -0.69, 20.16], [-14.68, -2.98, 21.84], [-16.74, -5.82, 21.87], [-16.83, -3.73, 21.87], [-14.53, -0.67, 21.97], [-17.68, -0.67, 23.67], [-13.69, -3.73, 23.75], [-15.59, 0.13, 23.74], [-17.73, -2.98, 23.82], [-14.7, -0.75, 25.41], [-12.67, 0.23, 25.34], [-14.72, -3.08, 25.68], [-16.9, -3.66, 25.81], [-15.99, 0.31, 26.89], [-1.23, 2.89, 27.51], [-17.83, -0.85, 27.49], [-13.49, -3.59, 27.53], [-4.85, 3.5, 41.05], [-1.28, -0.25, 41.19], [-2.23, 2.77, 41.19], [-1.75, 1.26, 38.87], [-4.37, 2.01, 38.84], [-3.34, -0.98, 38.84], [-4.85, 3.5, 36.56], [-1.29, -0.21, 36.56], [-2.22, 2.74, 36.56], [-1.8, 1.29, 34.28], [-4.4, 2.06, 34.21], [-3.32, -1.0, 34.22], [-4.87, 3.54, 31.83], [-1.26, -0.13, 31.99], [-2.29, 2.75, 31.88], [-1.62, 1.53, 29.45], [-5.27, 2.35, 29.38], [-3.27, -0.54, 29.88], [-9.05, 2.0, 41.05], [-5.49, -1.74, 41.19], [-6.43, 1.27, 41.19], [-5.96, -0.23, 38.87], [-8.58, 0.52, 38.84], [-7.55, -2.47, 38.84], [-9.05, 2.01, 36.56], [-5.49, -1.7, 36.56], [-6.43, 1.24, 36.56], [-5.94, -0.24, 34.3], [-8.57, 0.53, 34.26], [-7.52, -2.5, 34.26], [-9.04, 1.96, 31.94], [-5.52, -1.74, 32.0], [-6.39, 1.18, 31.98], [-5.95, -0.29, 29.71], [-8.58, 0.36, 29.79], [-7.61, -2.5, 29.72], [-13.26, 0.51, 41.05], [-9.7, -3.23, 41.19], [-10.64, -0.22, 41.19], [-10.17, -1.72, 38.87], [-12.79, -0.97, 38.84], [-11.75, -3.96, 38.84], [-13.26, 0.52, 36.56], [-9.7, -3.2, 36.56], [-10.63, -0.25, 36.56], [-10.14, -1.72, 34.29], [-12.76, -0.99, 34.33], [-11.74, -3.96, 34.31], [-13.22, 0.49, 32.1], [-9.66, -3.2, 32.02], [-10.61, -0.32, 31.95], [-10.23, -1.86, 29.52], [-12.84, -0.97, 29.81], [-11.68, -4.09, 29.87], [-17.46, -0.98, 41.05], [-13.9, -4.72, 41.19], [-14.84, -1.71, 41.19], [-14.37, -3.22, 38.87], [-16.99, -2.46, 38.84], [-15.96, -5.45, 38.84], [-17.46, -0.98, 36.56], [-13.9, -4.69, 36.56], [-14.84, -1.74, 36.56], [-14.38, -3.23, 34.34], [-17.02, -2.45, 34.26], [-15.99, -5.45, 34.3], [-17.49, -0.95, 32.01], [-13.89, -4.7, 32.07], [-14.82, -1.76, 32.09], [-14.27, -3.24, 29.8], [-16.76, -2.37, 29.89], [-15.97, -5.4, 29.76]], "relaxed_positions_A": [[-10.43, -3.64, 6.81], [-8.46, -0.77, 6.94], [-8.8, -2.68, 7.66], [-12.93, 0.33, 7.69], [-9.34, 2.32, 8.83], [-7.05, 2.97, 8.79], [-9.34, -0.01, 8.92], [-11.53, -0.7, 9.09], [-8.39, -2.97, 10.73], [-12.44, 0.13, 10.78], [-10.55, -3.74, 10.82], [-8.26, -0.66, 10.89], [-11.4, -0.67, 12.58], [-9.4, 2.23, 12.67], [-9.31, 0.14, 12.68], [-11.54, -2.98, 12.71], [-8.43, -0.69, 14.38], [-6.28, 0.01, 14.45], [-8.42, -2.97, 14.56], [-10.57, -3.67, 14.63], [-9.4, 0.01, 16.3], [-11.46, -2.84, 16.34], [-11.55, -0.75, 16.34], [-9.26, 2.32, 16.43], [-10.41, -3.65, 18.11], [-8.41, -0.75, 18.2], [-8.33, -2.84, 18.21], [-12.53, 0.01, 18.24], [-9.41, 2.29, 19.92], [-7.27, 3.0, 19.98], [-9.41, 0.01, 20.1], [-11.56, -0.69, 20.16], [-8.41, -2.98, 21.84], [-12.45, 0.14, 21.87], [-10.56, -3.73, 21.87], [-8.27, -0.67, 21.97], [-11.41, -0.66, 23.65], [-9.4, 2.22, 23.72], [-9.3, 0.12, 23.78], [-11.55, -2.99, 23.79], [-8.44, -0.7, 25.52], [-6.28, 0.02, 25.57], [-10.27, 2.98, 25.67], [-10.48, -3.54, 25.7], [-9.63, 0.01, 27.41], [-11.34, -2.74, 27.48], [-11.79, -0.61, 27.3], [-9.09, 2.25, 27.47], [-6.14, 2.33, 6.81], [-2.2, -0.77, 6.94], [-4.51, 3.28, 7.66], [-6.66, 0.33, 7.69], [-3.07, 2.32, 8.83], [-17.61, -3.0, 8.79], [-3.07, -0.01, 8.92], [-5.26, -0.7, 9.09], [-4.1, 2.99, 10.73], [-6.17, 0.13, 10.78], [-6.26, 2.23, 10.82], [-2.0, -0.66, 10.89], [-5.13, -0.67, 12.58], [-3.14, 2.23, 12.67], [-3.05, 0.14, 12.68], [-7.25, 2.99, 12.71], [-2.16, -0.69, 14.38], [-0.01, 0.01, 14.45], [-4.13, 3.0, 14.56], [-6.28, 2.29, 14.63], [-3.13, 0.01, 16.3], [-7.17, 3.12, 16.34], [-5.28, -0.75, 16.34], [-2.99, 2.32, 16.43], [-6.12, 2.32, 18.11], [-2.15, -0.75, 18.2], [-4.04, 3.12, 18.21], [-6.27, 0.01, 18.24], [-3.15, 2.29, 19.92], [-1.0, 3.0, 19.98], [-3.15, 0.01, 20.1], [-5.29, -0.69, 20.16], [-4.12, 2.99, 21.84], [-6.18, 0.14, 21.87], [-6.27, 2.23, 21.87], [-2.0, -0.67, 21.97], [-5.13, -0.64, 23.66], [-3.06, 2.26, 23.66], [-3.04, 0.17, 23.74], [-7.29, 3.04, 23.73], [-2.16, -0.61, 25.48], [-16.79, -5.88, 25.57], [-4.24, 3.11, 25.35], [-6.28, 2.27, 25.57], [-3.23, 0.29, 27.32], [-7.0, 2.97, 27.45], [-5.26, -0.83, 27.41], [-3.36, 2.55, 27.35], [-16.7, -3.64, 6.81], [-14.73, -0.77, 6.94], [-15.07, -2.68, 7.66], [-0.4, 0.33, 7.69], [-13.63, -3.64, 8.83], [-11.34, -3.0, 8.79], [-15.6, -0.01, 8.92], [-17.8, -0.7, 9.09], [-14.66, -2.97, 10.73], [-16.73, -5.84, 10.78], [-16.82, -3.74, 10.82], [-14.53, -0.66, 10.89], [-17.67, -0.67, 12.58], [-13.69, -3.73, 12.67], [-15.58, 0.14, 12.68], [-17.81, -2.98, 12.71], [-14.69, -0.69, 14.38], [-12.55, 0.01, 14.45], [-14.69, -2.97, 14.56], [-16.84, -3.67, 14.63], [-15.66, 0.01, 16.3], [-17.73, -2.84, 16.34], [-17.81, -0.75, 16.34], [-13.55, -3.65, 16.43], [-16.68, -3.65, 18.11], [-14.68, -0.75, 18.2], [-14.59, -2.84, 18.21], [-16.82, -5.96, 18.24], [-13.7, -3.67, 19.92], [-11.56, -2.97, 19.98], [-15.68, 0.01, 20.1], [-17.83, -0.69, 20.16], [-14.68, -2.98, 21.84], [-16.74, -5.82, 21.87], [-16.83, -3.73, 21.87], [-14.53, -0.67, 21.97], [-17.68, -0.66, 23.67], [-13.7, -3.73, 23.76], [-15.59, 0.14, 23.73], [-17.74, -2.97, 23.82], [-14.7, -0.74, 25.41], [-12.65, 0.21, 25.37], [-14.72, -3.04, 25.7], [-16.9, -3.64, 25.82], [-15.96, 0.29, 26.95], [-1.24, 2.91, 27.52], [-17.84, -0.83, 27.46], [-13.47, -3.59, 27.52], [-4.84, 3.49, 41.07], [-1.28, -0.25, 41.21], [-2.22, 2.76, 41.21], [-1.75, 1.25, 38.89], [-4.37, 2.01, 38.86], [-3.33, -0.99, 38.86], [-4.84, 3.49, 36.59], [-1.28, -0.22, 36.59], [-2.21, 2.73, 36.59], [-1.79, 1.29, 34.29], [-4.39, 2.05, 34.23], [-3.34, -1.0, 34.26], [-4.87, 3.54, 31.88], [-1.26, -0.16, 32.04], [-2.29, 2.73, 31.88], [-1.61, 1.52, 29.41], [-5.23, 2.32, 29.42], [-3.21, -0.6, 29.86], [-9.04, 2.0, 41.07], [-5.48, -1.75, 41.21], [-6.42, 1.27, 41.21], [-5.95, -0.24, 38.89], [-8.57, 0.51, 38.86], [-7.54, -2.48, 38.86], [-9.04, 2.0, 36.59], [-5.49, -1.71, 36.59], [-6.42, 1.24, 36.59], [-5.94, -0.24, 34.31], [-8.57, 0.53, 34.26], [-7.51, -2.5, 34.27], [-9.04, 1.96, 31.92], [-5.51, -1.74, 32.01], [-6.39, 1.19, 32.01], [-5.93, -0.3, 29.73], [-8.57, 0.33, 29.83], [-7.61, -2.5, 29.72], [-13.25, 0.51, 41.07], [-9.69, -3.24, 41.21], [-10.63, -0.22, 41.21], [-10.16, -1.73, 38.89], [-12.78, -0.98, 38.86], [-11.74, -3.97, 38.86], [-13.25, 0.51, 36.59], [-9.69, -3.2, 36.59], [-10.63, -0.25, 36.59], [-10.13, -1.72, 34.3], [-12.76, -1.0, 34.35], [-11.74, -3.97, 34.34], [-13.22, 0.48, 32.12], [-9.65, -3.21, 32.04], [-10.63, -0.33, 31.96], [-10.23, -1.87, 29.51], [-12.87, -0.96, 29.79], [-11.69, -4.08, 29.91], [-17.46, -0.98, 41.07], [-13.89, -4.73, 41.21], [-14.84, -1.72, 41.21], [-14.36, -3.22, 38.89], [-16.98, -2.47, 38.86], [-15.95, -5.46, 38.86], [-17.46, -0.98, 36.59], [-13.9, -4.69, 36.59], [-14.83, -1.74, 36.59], [-14.38, -3.24, 34.36], [-17.01, -2.46, 34.28], [-15.98, -5.46, 34.31], [-17.49, -0.97, 32.02], [-13.89, -4.71, 32.1], [-14.82, -1.78, 32.11], [-14.26, -3.26, 29.81], [-16.75, -2.4, 29.91], [-15.97, -5.43, 29.77]], "largest_force_eV_per_A": 0.01}, "run_times": ["structure search with the learned potential PET-MAD and D3 (216 atoms): 307 s on 16 vCPUs (Intel Xeon).", "r²SCAN+rVV10 potentials and edges of a bulk crystal in our DFT code (12 atoms): 11 s on 16 vCPUs (AMD EPYC).", "HSE06 band edges of a bulk crystal in our DFT code (12 atoms): 19 s on 16 vCPUs (AMD EPYC).", "r²SCAN+rVV10 relaxation of a slab in our DFT code, 3 runs (72 to 216 atoms): 221 to 1,856 s each on 16 vCPUs (AMD EPYC).", "r²SCAN+rVV10 single point of a slab in our DFT code (216 atoms): 381 s on 60 vCPUs (AMD EPYC).", "r²SCAN+rVV10 single point of a slab in our DFT code, 2 runs (72 to 144 atoms): 156 to 235 s each on 16 vCPUs (AMD EPYC, Intel Xeon)."]}